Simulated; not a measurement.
{"formula": "Ca2La3Sb3O14", "space_group": "R-3m", "property": "band gap", "method": {"name": "HSE06, without phonons or spin–orbit coupling, but for the values that name the coupling", "program": "dft"}, "notes": ["The change that spin–orbit coupling makes to the gap is from HSE06 made self-consistent with it."], "values": {"band_gap_eV": 4.29, "gap_type": "direct", "valence_top_at": "Γ", "conduction_bottom_at": "Γ", "least_direct_gap_eV": 4.29, "band_gap_with_spin_orbit_eV": 4.24, "least_direct_gap_with_spin_orbit_eV": 4.24}, "structure": {"cell": {"a": 7.602, "c": 18.312}, "sites": [["Ca", "3a", 0, 0, 0], ["Ca", "3b", 0, 0, 0.5], ["La", "9d", 0.5, 0, 0.5], ["Sb", "9e", 0.5, 0, 0], ["O", "6c", 0, 0, 0.1214], ["O", "18h", 0.1328, 0.8672, 0.6814], ["O", "18h", 0.1532, 0.8468, 0.4393]], "relaxed_in": "r²SCAN", "starting_structure": "a guess, made by putting other elements into another crystal's structure, and relaxing or resizing it with learned potentials"}, "ground_state": {"method": "r²SCAN", "program": "dft", "energy_above_hull_meV_per_atom": 0, "band_gap_eV": 3.37, "band_gap_with_spin_orbit_eV": 3.31, "magnetic_order": "none"}, "notes_on_the_results": {"on_the_method": {"known_error": "In our tests on crystals other than halides to which it gave 4 to 6 eV, HSE06 missed 14 measured band gaps by 0.4 eV on average, nearly always too narrow, and 28 edges of absorption by as much, either way."}}, "run_times": {"this_property": ["HSE06 single point with band energies (22 atoms, 16 k-points, bands at 2 k-points): 22 s on 16 vCPUs (AMD EPYC).", "HSE06 single point (22 atoms, 16 k-points): 13 s on 16 vCPUs (AMD EPYC).", "HSE06+SOC single point (22 atoms, 16 k-points): 79 s on 16 vCPUs (AMD EPYC).", "Together these used 30 vCPU-minutes."]}}